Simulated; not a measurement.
{"formula": "InCr5Se8", "space_group": "Cm", "property": "surface energy and band edges", "of": {"face": "(2 0 -1)", "terminations": ["CrSe, with Se at 0.18 Å, Se at 1.46 Å, Cr at 1.98 Å, CrSe2 at 2.54 Å, Cr at 3.10 Å, Se at 3.65 Å, Se at 4.92 Å, CrSe at 5.07 Å and In at 5.84 Å beneath it as cut", "In, with CrSe at 0.77 Å beneath it as cut"]}, "method": {"name": "r²SCAN on a slab", "program": "dft"}, "notes": ["The cut breaks 4.8 Cr–Se (2.55 to 2.57 Å) and 4.8 In–Se (3.31 Å) bonds per nm², for the two new faces together.", "The slab's two sides differ, so its energy and stress are their means, and any pair of numbers is in the order of the terminations.", "The slab is bare and stoichiometric. A learned potential (PET-OMat) chose its cut.", "The remaining notes are on the crystal's structure and ground state.", "r²SCAN can choose the wrong magnetic order, or give one to a crystal that really has none."], "caution": "Some of these results are doubtful; see the notes after them.", "structure": {"cell": {"a": 19.065, "b": 3.656, "c": 9.079, "beta": 105.31}, "sites": [["In", "2a", 0, 0, 0], ["Cr", "2a", 0.1276, 0, 0.4666], ["Cr", "2a", 0.1737, 0, 0.8247], ["Cr", "2a", 0.4682, 0, 0.4909], ["Cr", "2a", 0.7649, 0, 0.1588], ["Cr", "2a", 0.8127, 0, 0.5198], ["Se", "2a", 0.045, 0, 0.6417], ["Se", "2a", 0.2318, 0, 0.3382], ["Se", "2a", 0.2973, 0, 0.0021], ["Se", "2a", 0.3867, 0, 0.6706], ["Se", "2a", 0.5531, 0, 0.314], ["Se", "2a", 0.6394, 0, 0.9819], ["Se", "2a", 0.7078, 0, 0.6492], ["Se", "2a", 0.8924, 0, 0.3397]], "relaxed_in": "r²SCAN", "starting_structure": "a guess, made by putting other elements into another crystal's structure, and relaxing or resizing it with learned potentials", "slab": {"atoms": 42, "thickness_A": 22.2, "surface_cell": {"a": 3.66, "b": 11.44, "gamma": 80.8}}}, "values": {"mean_surface_energy_J_per_m2": null, "ionisation_energy_eV": null, "electron_affinity_eV": null}, "ground_state": {"method": "r²SCAN", "program": "dft", "energy_above_hull_meV_per_atom": 15, "magnetic_order": "ferromagnetic"}, "notes_on_the_results": {"notes": ["As cut, the slab seems to have an electric field inside, from a polar cut or from charge that passes between its sides, and it wasn't relaxed. Another termination of this face needn't have one. Such a field tilts a slab's levels, and makes its energy depend on its thickness. So its figures are unreliable, and none is given as a value.", "The remaining notes are on the crystal's structure and ground state.", "The gap depends on the magnetic order: on the k-points of the final runs in r²SCAN, an order with opposed spins at +3.2 meV per Cr has a gap about 0.4 eV wider than the given order's.", "Without a U, the gap in r²SCAN of a compound with moments on an open d shell can be several times too narrow."], "on_the_method": {"known_error": "None applies, since it gives no value."}}, "run_times": {"this_property": ["The learned potential PET-OMat, first guess at the structure, which DFT may not use (14 atoms): 8 s on 4 vCPUs (Intel Xeon).", "The learned potential PET-OMat, screening and relaxations of candidate slabs, 5 runs (at most 96 atoms): from 86 s (1 face) to 4.8 min (15 faces) on 16 vCPUs, summing to 11 min.", "r²SCAN single point, 27 runs (spin-polarised): from 33 s (14 atoms, 136 k-points) to 13 min (126 atoms, 8 k-points, cell with vacuum) on 16 vCPUs, summing to 2.2 h.", "r²SCAN single point, 4 runs (spin-polarised, cell with vacuum): from 10 min (126 atoms, 18 k-points) to 47 min (126 atoms, 30 k-points) on 32 vCPUs (Intel Xeon), summing to 96 min.", "r²SCAN relaxation in a fixed cell, 7 runs (spin-polarised, cell with vacuum): from 2.4 min (42 atoms, 20 k-points, 2 steps) to 8.8 min (84 atoms, 7 k-points, 5 steps) on 16 vCPUs, summing to 41 min.", "r²SCAN relaxation in a fixed cell (126 atoms, 8 k-points, spin-polarised, cell with vacuum, 11 steps): 9.4 min on 32 vCPUs (AMD EPYC).", "HSE06 single point with band energies, 2 runs (14 atoms, 36 k-points, bands at 6 k-points, spin-polarised): 1.7 to 2.3 min each on 16 vCPUs (AMD EPYC).", "PBEsol+U single point, 6 runs (14 atoms, 10 k-points, spin-polarised): 20 to 25 s each on 4 vCPUs (AMD EPYC), summing to 2.4 min.", "PBEsol+U search for the lowest filling of the orbitals (14 atoms, 10 k-points, spin-polarised, light settings): 24 s on 4 vCPUs (AMD EPYC).", "r²SCAN single point with band energies (14 atoms, 36 k-points, bands at 1 k-point, spin-polarised): 30 s on 4 vCPUs (AMD EPYC).", "r²SCAN single point with band energies (14 atoms, 80 k-points, bands at 1 k-point, spin-polarised): 23 s on 16 vCPUs (AMD EPYC).", "HSE06 single point (42 atoms, 12 k-points, spin-polarised, cell with vacuum): 18 min on 16 vCPUs (AMD EPYC).", "Together these used 111 vCPU-hours.", "These runs were for 8 cuts of its faces together."]}}